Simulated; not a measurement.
{"film": "amorphous In–Al–Zn oxide (In:Al:Zn = 3:1:2)", "defect": "one H in an oxygen vacancy", "series": "Single H atoms in oxygen vacancies in amorphous In–Al–Zn oxide (In:Al:Zn = 3:1:2), from site to site", "method": "Plane-wave PAW DFT in our DFT code, at the one k-point (¼, ¼, ¼) and at the film's own fixed lattice. r²SCAN found the structures, with the middle of a smooth cutoff at 330 eV in the searches and then at 540 eV. HSE06, DD-PBE0 and HISS are single points at those structures, at 510 eV. DD-PBE0 has 1/ε∞ = 0.274 of exact exchange, by the film's calculated ε∞, and HISS is a double range-separated hybrid. An even number of electrons was relaxed without spin, and then tested for a lower magnetic state in r²SCAN, but in the hybrids only at saddles with a narrow gap. \"HSE06, relaxed\" is no single point, but has each structure converged again in HSE06. At each charge DFT relaxed starting structures about the site, and for a full shell that stayed there a learned potential proposed more. The lowest form at the site was taken, which needn't be the lowest in the cell. Where hops were searched, it then settled, step by step, into any lower minimum that it reaches with its electrons kept, either over less than 0.2 eV or, if that minimum is no hop away, by a way no higher than its lowest hop. Values are for the settled form unless they say otherwise. Only forms with the H on metal were searched, and a hydroxyl beside trapped electrons may lie lower, as one did by 1.1 eV in r²SCAN in a cell of amorphous SnO₂. Further electrons count as the defect's if a metal within 4.2 Å of the H has a good share of them, so their trap may be a new bond beside it. Some starts at −1 moved metals, an O or the H by 1 to 3 Å to make room for one, and how fast such a form arises is unknown. The learned potential followed up only the first round of those starts, and only where that gave a new or lower form. A hop moves an O or H by over 1.5 Å to another site, or changes what an H is bonded to. It keeps any trapped electrons at every minimum and saddle on its way, and in r²SCAN has a barrier back of at least 0.15 eV. Its barrier is r²SCAN's highest saddle over the start, with no zero-point energy or correction for images. Where it has several, those within 0.1 eV of that one were tested too, and some lower ones, as where its prefactor is large. Its rate adds the waiting time over any of them that lengthens the wait by a quarter or more in some method. An untested one may still be the slowest. A rate is along that one way, and counts no time in any minimum but the start. A hop's end may fall further. A single hop may be undone, so these aren't the activation energies of diffusion. Climbing-image nudged elastic bands (NEBs) ran towards the likeliest neighbouring minima. A saddle was sought at each hump, and any that converged was relaxed down both sides, until saddles, or NEBs with no hump, joined the two ends, or a few rounds had run. The lowest hops found are given, with each sort of end in turn. Rates are from harmonic transition-state theory with quantum modes and no thermal expansion, times Skodje and Truhlar's tunnelling factor for a parabolic barrier. A prefactor is one saddle's rate divided by exp(−barrier/kT), so it includes the zero-point energy, which the barrier leaves out. Every method's rate has r²SCAN's prefactor, in which any other mode within 15 cm⁻¹ of zero counts as 15. The modes are the whole cell's, at the lower cutoff. Structures and charges are r²SCAN's. A metal counts as bonded to O and to H within 2.65 and 2.45 Å for In, 2.35 and 2.2 Å for Al and 2.5 and 2.25 Å for Zn. A bond to O is broken or made if it passes that by 0.15 Å on both sides. Coordinates are in Å from the O, the vacant site, the H or the middle of two H.", "film's_making": "The film is modelled by 6 cubic and periodic cells of 154 atoms, with no surface and no hydrogen of their own. They're fully oxidised (In at +3, Al at +3, Zn at +2), so no cation dopes them, and they have no carriers. A learned potential cooled each from a melt, at 30 K/ps from 1,900 to 700 K, at no pressure. Its cations began mixed at random, and cells so small can't show whether they would separate. r²SCAN relaxed the cells to zero pressure, though a cube keeps a shear stress, mostly of 1 to 2 GPa, and aged them: it put a vacancy (neutral, and +2) or a proton at each O, or a hydride beside each metal atom, relaxed, undid that and relaxed again, and kept forms that were over 0.04 eV lower with no O–O or metal–metal bond. A wider search can still find lower ones. A sputtered or ALD film isn't made so, and its structure may differ.", "known_errors": "A random sample of defects was repeated, across some tens of amorphous oxides of In or Sn with various other cations. At the same structures, 55 r²SCAN barriers differed in VASP by 0.04 eV (root mean square; 5% of their mean). Against the RPA at the same structures, 227 barriers differed by 14% of their mean in r²SCAN, 8% in HSE06, 7% in DD-PBE0 and 18% in HISS (root mean squares). On average r²SCAN's were 7% lower, and HISS's 7% higher. The following tests are of the same methods in amorphous In–Ga–Zn oxides, and not in this film. At 34 sites r²SCAN's search was repeated with twice the effort and another seed. Of their 50 lowest barriers, 37 stayed within 0.05 eV. The rest moved by a median of 24%, and three several-fold, mostly as the defect began in another form. At the full cutoff and with opposite finite differences, 12 hops' r²SCAN prefactors moved by 0.08 of a decade (root mean square; 20%), but the harmonic approximation itself wasn't tested. Converged again in cells eight times as large, in r²SCAN at the lower cutoff, 61 barriers moved by 0.10 eV (root mean square; 12% of their mean), and most where the defect rearranges the film widely. Nine more had saddles whose filled level lay over r²SCAN's conduction edge or within 0.3 eV of it, and at least four of those ionised. Even with their electrons kept at the defect, the nine fell by 25% on average (17% in HSE06 at those structures), and two by over 75%.", "lab_check": "Nothing that this method gives for defects in this film has been checked against measurements. Against six measured amorphous oxides with Sn or Mg, HSE06's gaps were on average 31% too narrow, and HISS's and DD-PBE0's 12 and 15% off (root mean squares). What follows is of the same method in oxides of In, Ga and Zn alone. We found no measured barrier or rate that is known to be this defect's, so these values are unchecked. Models of films' anneals and transistors' drift that were built on like calculations have missed their tests against measurements.", "cell": {"atoms": "In33 Al11 Zn22 O88", "side_Å": 12.41, "film's_density_g/cm³": 5.88}, "site": "cell 6, site 78 (In2Zn), an O that was chosen at random, apart from its cell's others", "charges": [{"charge": "+1", "start": {"vacant_O_site_in_the_perfect_film": {"its_metals_(and_how_many_O_each_has)": "Zn at 1.96 Å (5 O), In at 2.07 Å (4 O), In at 2.13 Å (6 O)", "Bader_charge_e": -1.26, "electron's_potential_energy_over_the_mean_at_O_eV": 0.45}, "hydrogen_is": "H on metal", "hydrogen": [{"nearest_O_Å": 2.586, "its_metals": "In at 1.80 Å (3 O), In at 2.18 Å (5 O)", "Bader_charge_e": -0.42}]}, "search": "48 relaxations at neighbouring places, 36 NEBs and 39 saddles", "ionising": "It can give electrons to the conduction band, as it becomes a hydroxyl. In r²SCAN the lowest such way found has its top 1.05 eV over the start. That is only an upper bound, and has no rate, since the band lies well over its true edge at this k-point.", "hops": [{"hop": "from H on metal to a hydroxyl", "saddles_on_the_way": 2, "H_moves_Å": [1.99], "film's_change": {"furthest_move": "O by 1.05 Å", "move_over_0.5_Å": "4 O, 1 Zn and 2 In", "bonds_broken": "2 In–O and 2 Zn–O", "bonds_made": "3 In–O and 2 Zn–O"}, "saddle": {"its_unstable_mode_moves_most": "H", "hydrogen": [{"nearest_O_Å": 1.405, "next_O_Å": 3.04, "between_those_O_Å": 3.39, "nearest_O's_metals": "Zn at 2.00 Å (4 O), Zn at 2.13 Å (4 O), In at 2.25 Å (6 O), In at 2.36 Å (5 O)", "its_metals": "In at 1.87 Å (3 O)", "Bader_charge_e": 0.02}], "atoms_within_3.5_Å_of_the_moving_H_xyz": "H 0.00 0.00 0.00; O 1.28 0.35 -0.47; In -1.72 0.15 0.72; Zn 0.34 2.04 -1.34; In 2.07 0.49 1.63; Zn 1.96 -1.04 -1.72; O 0.31 1.78 2.45; O -2.47 2.10 0.43; O -2.93 -1.44 0.02; O 0.59 -1.31 -3.08", "imaginary_wavenumber_cm⁻¹": 962}, "end": {"hydrogen_is": "a hydroxyl", "hydrogen": [{"nearest_O_Å": 0.983, "next_O_Å": 3.01, "between_those_O_Å": 3.07, "nearest_O's_metals": "Zn at 2.00 Å (4 O), In at 2.21 Å (6 O), In at 2.46 Å (5 O)", "Bader_charge_e": 0.5}], "trapped_electrons": {"of_the_highest_filled_level": "In with 3 O has 19% (and gains 0.72 e), Zn with 3 O has 12% (and gains 0.31 e)", "closest_of_those_metals": "In–Zn at 2.84 Å, against 3.63 in the perfect film"}}, "end_over_the_start_eV": {"r²SCAN": -0.1, "HSE06": -0.2, "DD-PBE0": -0.19, "HISS": -0.14, "HSE06, relaxed": -0.2}, "barrier_eV": {"r²SCAN": 0.5, "HSE06": 0.52, "DD-PBE0": 0.54, "HISS": 0.6, "HSE06, relaxed": 0.52}, "barrier's_range_across_methods": {"eV": 0.1, "percent_of_their_mean": 18}, "repeats": [{"method": "Exact exchange with RPA correlation in our DFT code, on r²SCAN's orbitals, with a screening cutoff of 200 eV and at the same k-point and structures. The program warns of so coarse a mesh, but in one InGaZnO₄ cell a 2×2×2 one moved a level and two barriers by under 0.01 eV (about 1% of a barrier).", "barrier_eV": 0.68}], "zero-point_change_eV": -0.04, "rates": {"100 °C": {"prefactor_THz": 12.0, "log10_of_the_rate_per_second": {"r²SCAN": 6.3, "HSE06": 6.1, "DD-PBE0": 5.8, "HISS": 4.9, "HSE06, relaxed": 6.1}, "range_in_decades": 1.3, "H's_rate_over_D's": 2.6}, "250 °C": {"prefactor_THz": 6.1, "log10_of_the_rate_per_second": {"r²SCAN": 7.9, "HSE06": 7.8, "DD-PBE0": 7.6, "HISS": 7.0, "HSE06, relaxed": 7.8}, "range_in_decades": 0.9, "H's_rate_over_D's": 1.9}, "400 °C": {"prefactor_THz": 4.7, "log10_of_the_rate_per_second": {"r²SCAN": 8.9, "HSE06": 8.8, "DD-PBE0": 8.6, "HISS": 8.2, "HSE06, relaxed": 8.8}, "range_in_decades": 0.7, "H's_rate_over_D's": 1.6}}}, {"hop": "H moves among the metals", "saddles_on_the_way": 2, "H_moves_Å": [2.48], "film's_change": {"furthest_move": "O by 0.84 Å", "move_over_0.5_Å": "3 O, 1 Zn and 1 In", "bonds_broken": "2 In–O and 1 Zn–O", "bonds_made": "3 In–O and 1 Zn–O"}, "saddle": {"its_unstable_mode_moves_most": "H", "hydrogen": [{"nearest_O_Å": 1.989, "its_metals": "In at 1.71 Å (3 O)", "Bader_charge_e": -0.32}], "atoms_within_3.5_Å_of_the_moving_H_xyz": "H 0.00 0.00 0.00; In -1.51 0.05 0.81; O 1.93 0.24 -0.40; Zn 0.85 1.83 -1.22; Zn 1.85 -1.45 -1.28; O 0.13 -2.73 -0.70; In 2.32 0.45 1.70; O -1.98 2.08 0.57; O -2.46 -1.59 -0.05; O 0.73 1.73 2.46; O -1.85 0.33 2.85; In -0.83 -2.23 -2.53; Zn -1.47 -3.09 0.61; O -0.66 2.69 -2.11", "imaginary_wavenumber_cm⁻¹": 285}, "end": {"hydrogen_is": "H on metal", "hydrogen": [{"nearest_O_Å": 2.351, "its_metals": "Zn at 1.76 Å (4 O), In at 1.80 Å (3 O)", "Bader_charge_e": -0.39}]}, "end_over_the_start_eV": {"r²SCAN": 0.45, "HSE06": 0.45, "DD-PBE0": 0.46, "HISS": 0.49, "HSE06, relaxed": 0.34}, "barrier_eV": {"r²SCAN": 0.62, "HSE06": 0.59, "DD-PBE0": 0.59, "HISS": 0.6, "HSE06, relaxed": 0.59}, "barrier's_range_across_methods": {"eV": 0.04, "percent_of_their_mean": 6}, "zero-point_change_eV": -0.04, "rates": {"100 °C": {"prefactor_THz": 1200.0, "log10_of_the_rate_per_second": {"r²SCAN": 6.7, "HSE06": 7.1, "DD-PBE0": 7.1, "HISS": 7.0, "HSE06, relaxed": 7.2}, "range_in_decades": 0.5, "H's_rate_over_D's": 1.3}, "250 °C": {"prefactor_THz": 1300.0, "log10_of_the_rate_per_second": {"r²SCAN": 9.1, "HSE06": 9.4, "DD-PBE0": 9.4, "HISS": 9.3, "HSE06, relaxed": 9.5}, "range_in_decades": 0.4, "H's_rate_over_D's": 1.3}, "400 °C": {"prefactor_THz": 1300.0, "log10_of_the_rate_per_second": {"r²SCAN": 10.5, "HSE06": 10.7, "DD-PBE0": 10.7, "HISS": 10.6, "HSE06, relaxed": 10.7}, "range_in_decades": 0.3, "H's_rate_over_D's": 1.3}}, "notes": ["Its prefactor is unusually large, as the modes are much softer at the saddle. The harmonic rate may be too high, or another of its saddles may limit it."]}, {"hop": "H moves among the metals", "saddles_on_the_way": 2, "H_moves_Å": [2.87], "film's_change": {"furthest_move": "O by 1.09 Å", "move_over_0.5_Å": "5 O and 2 Zn", "bonds_broken": "4 In–O and 2 Zn–O", "bonds_made": "6 In–O and 1 Zn–O"}, "saddle": {"its_unstable_mode_moves_most": "H", "hydrogen": [{"nearest_O_Å": 2.383, "its_metals": "Zn at 1.72 Å (3 O), Zn at 2.21 Å (3 O)", "Bader_charge_e": -0.48}], "atoms_within_3.5_Å_of_the_moving_H_xyz": "H 0.00 0.00 0.00; Zn 0.24 -0.81 1.50; Zn 1.17 0.61 -1.78; Zn -2.04 -1.16 0.07; O 0.46 2.19 -0.83; In -1.56 1.99 0.03; O -1.02 -1.63 -1.65; O 1.57 0.39 2.21; O -1.64 -1.07 2.02; O 0.29 -2.71 0.71; O -2.78 0.46 -0.68; In 0.93 -2.40 -1.35; O 2.47 -0.86 -1.61; In 1.92 2.33 1.04", "imaginary_wavenumber_cm⁻¹": 227}, "end": {"hydrogen_is": "H on metal", "hydrogen": [{"nearest_O_Å": 2.519, "its_metals": "Zn at 1.72 Å (3 O), In at 1.88 Å (4 O)", "Bader_charge_e": -0.44}]}, "end_over_the_start_eV": {"r²SCAN": 0.13, "HSE06": 0.09, "DD-PBE0": 0.09, "HISS": 0.02, "HSE06, relaxed": 0.09}, "barrier_eV": {"r²SCAN": 0.72, "HSE06": 0.72, "DD-PBE0": 0.72, "HISS": 0.74, "HSE06, relaxed": 0.71}, "barrier's_range_across_methods": {"eV": 0.03, "percent_of_their_mean": 5}, "zero-point_change_eV": -0.01, "rates": {"100 °C": {"prefactor_THz": 2.5, "log10_of_the_rate_per_second": {"r²SCAN": 2.7, "HSE06": 2.7, "DD-PBE0": 2.6, "HISS": 2.4, "HSE06, relaxed": 2.9}, "range_in_decades": 0.5, "H's_rate_over_D's": 1.4}, "250 °C": {"prefactor_THz": 2.3, "log10_of_the_rate_per_second": {"r²SCAN": 5.4, "HSE06": 5.5, "DD-PBE0": 5.4, "HISS": 5.2, "HSE06, relaxed": 5.6}, "range_in_decades": 0.3, "H's_rate_over_D's": 1.3}, "400 °C": {"prefactor_THz": 2.2, "log10_of_the_rate_per_second": {"r²SCAN": 7.0, "HSE06": 7.0, "DD-PBE0": 6.9, "HISS": 6.8, "HSE06, relaxed": 7.1}, "range_in_decades": 0.3, "H's_rate_over_D's": 1.2}}}]}], "note_on_the_runs": "A run of rough relaxations has up to four, with the time of all and the steps of the longest.", "run_times": ["rough r²SCAN relaxations of a search, in our DFT code, 18 runs (154 atoms): 343 to 1,757 s each on 4 vCPUs (AMD EPYC, Intel Xeon).", "rough r²SCAN bands, with their saddles and descents, in our DFT code, 36 runs (154 atoms): 190 to 6,234 s each on 4 vCPUs (AMD EPYC, Intel Xeon).", "r²SCAN saddle search and single point, in our DFT code, 4 runs (154 atoms): 214 to 334 s each on 8 vCPUs (Intel Xeon).", "single points in HSE06, DD-PBE0, HISS, with the search for lower states, in our DFT code, 6 runs (154 atoms): 39 to 67 s each on one H100.", "HSE06 saddle search and single point, in our DFT code, 3 runs (154 atoms): 25 to 27 s each on one H100.", "r²SCAN relaxation and single point, in our DFT code, 3 runs (154 atoms): 185 to 419 s each on 8 vCPUs (AMD EPYC, Intel Xeon).", "HSE06 relaxation and single point, in our DFT code, 3 runs (154 atoms): 22 to 24 s each on one H100.", "the whole cell's rough r²SCAN force constants, by finite differences, in our DFT code, 4 runs (154 atoms): 144 to 162 s each on one H100.", "single point with r²SCAN, then the RPA, in our DFT code, 2 runs (154 atoms): 72 to 85 s each on one H100."]}